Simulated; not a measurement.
{"material": "amorphous Ta₄₀Si₃₅Y₂₅ oxynitride with 29% N", "family": "silicate, aluminate and oxynitride glasses", "design": {"Al": 0, "Mg": 0, "Sr": 0, "La": 0, "Y": 25, "Sc": 0, "Ta": 40, "Ti": 0, "nitrogen": 29}, "nominal_atomic_percent": {"Ta": 14.22, "Si": 12.45, "Y": 8.89, "O": 45.75, "N": 18.69}, "method": "One small cell of this glass, which a learned potential quenched from the melt. r²SCAN in the DFT code relaxed the atoms without spin, in a cell whose volume the potential had set, and HSE06 was run on the result. A gap lies between a cell's highest filled and lowest empty levels at Γ, so tail and defect states count. The formation energy is from the elements' crystals and O₂ and N₂ molecules, with no correction. The quench is many orders of magnitude faster than any real melt's, and the glass has no hydrogen or pores, so a deposited film may be denser or lighter. This composition may crystallise, unmix or lose nitrogen when it is really melted.", "check_against_measurements": "None of these values has been checked against measurements.", "atoms_in_the_cell": {"N": 15, "O": 38, "Si": 10, "Ta": 12, "Y": 7}, "shows_crystalline_order": false, "formation_energy_ev_per_atom": -2.556, "r2scan_gap_ev": 2.837, "hse06_gap_ev": 3.681, "relaxation": {"converged": true, "steps": 9, "energy_change_ev": -0.315, "largest_force_left_ev_per_angstrom": 0.052}, "structure_from_the_learned_potential": {"cubic_cell_side_angstrom": 10.382, "positions_angstrom": {"N": [[9.724, 2.078, 2.417], [1.852, 5.919, 4.017], [2.054, 9.556, 5.152], [7.144, 8.26, 6.147], [9.369, 7.341, 4.394], [1.591, 7.756, 0.236], [1.0, 10.328, 10.023], [1.027, 2.399, 8.222], [7.111, 2.705, 8.453], [1.605, 0.613, 2.692], [10.124, 5.798, 1.925], [3.781, 10.042, 0.536], [9.159, 3.803, 7.016], [2.88, 5.687, 1.165], [2.829, 8.295, 2.655]], "O": [[3.973, 7.082, 9.404], [9.698, 9.871, 7.794], [3.676, 7.493, 5.632], [5.834, 5.382, 0.722], [3.322, 3.286, 5.355], [1.579, 8.06, 7.869], [5.67, 8.472, 3.605], [1.25, 2.393, 0.548], [0.246, 8.495, 2.322], [6.615, 8.083, 8.9], [6.982, 5.603, 8.144], [4.293, 2.995, 1.236], [9.07, 4.252, 9.706], [7.749, 5.624, 5.413], [6.178, 8.626, 0.966], [9.307, 7.304, 7.025], [9.938, 9.993, 4.409], [1.79, 3.283, 2.964], [6.531, 1.093, 2.92], [6.069, 0.341, 9.518], [4.388, 9.212, 7.961], [1.584, 5.462, 9.129], [0.999, 1.631, 5.284], [7.506, 6.775, 2.29], [4.959, 5.163, 6.388], [8.224, 1.662, 4.858], [1.247, 4.921, 6.53], [7.399, 2.526, 0.796], [4.76, 4.661, 3.67], [7.995, 9.199, 2.957], [7.633, 4.175, 3.003], [10.014, 4.298, 4.367], [9.062, 7.977, 9.526], [9.328, 1.622, 9.611], [6.149, 3.198, 5.55], [4.54, 0.09, 4.94], [4.81, 1.587, 7.533], [7.249, 0.285, 7.223]], "Si": [[4.785, 4.076, 5.218], [9.504, 8.748, 3.437], [8.314, 7.111, 5.724], [2.56, 6.448, 10.021], [6.746, 8.211, 2.407], [1.079, 0.273, 4.314], [8.214, 2.817, 9.8], [6.237, 1.268, 8.157], [0.973, 2.132, 2.134], [0.606, 1.575, 9.677]], "Ta": [[4.866, 8.977, 9.72], [1.461, 6.68, 2.241], [0.476, 8.663, 9.202], [1.516, 4.18, 4.64], [8.048, 2.326, 3.043], [0.36, 4.203, 8.128], [4.482, 4.725, 1.758], [7.267, 4.186, 6.93], [8.069, 8.794, 7.828], [3.708, 8.798, 4.319], [8.924, 5.56, 3.334], [2.088, 9.586, 1.319]], "Y": [[3.136, 1.11, 6.379], [5.501, 1.274, 1.055], [5.185, 7.116, 7.25], [6.705, 10.318, 4.863], [9.509, 1.522, 6.662], [7.727, 6.158, 10.254], [1.239, 7.324, 5.912]]}}, "structure_relaxed_by_dft": {"cubic_cell_side_angstrom": 10.382, "positions_angstrom": {"N": [[9.728, 2.013, 2.372], [1.875, 5.936, 3.995], [2.072, 9.544, 5.145], [7.221, 8.257, 6.091], [9.433, 7.277, 4.369], [1.598, 7.785, 0.21], [1.0, 10.375, 10.007], [0.985, 2.458, 8.216], [7.071, 2.727, 8.473], [1.643, 0.608, 2.693], [10.121, 5.772, 1.899], [3.845, 10.029, 0.571], [9.127, 3.828, 7.099], [2.849, 5.707, 1.164], [2.802, 8.313, 2.67]], "O": [[3.996, 7.077, 9.389], [9.704, 9.894, 7.758], [3.666, 7.454, 5.604], [5.785, 5.352, 0.779], [3.343, 3.266, 5.386], [1.58, 8.196, 7.828], [5.642, 8.476, 3.55], [1.275, 2.441, 0.549], [0.224, 8.473, 2.259], [6.584, 8.143, 8.802], [6.92, 5.647, 8.175], [4.241, 3.027, 1.301], [8.938, 4.346, 9.79], [7.762, 5.587, 5.461], [6.229, 8.396, 0.915], [9.364, 7.283, 7.003], [9.952, 9.942, 4.361], [1.774, 3.274, 2.987], [6.541, 1.03, 2.886], [6.062, 0.352, 9.542], [4.32, 9.26, 7.992], [1.596, 5.511, 9.108], [0.99, 1.571, 5.309], [7.515, 6.702, 2.369], [4.998, 5.137, 6.443], [8.237, 1.615, 4.829], [1.229, 4.944, 6.514], [7.351, 2.528, 0.825], [4.791, 4.678, 3.728], [7.995, 9.142, 2.942], [7.648, 4.125, 3.013], [10.043, 4.267, 4.402], [9.062, 7.99, 9.452], [9.315, 1.712, 9.622], [6.168, 3.204, 5.598], [4.566, 0.065, 4.954], [4.828, 1.563, 7.505], [7.248, 0.271, 7.238]], "Si": [[4.796, 4.062, 5.258], [9.505, 8.695, 3.407], [8.37, 7.064, 5.703], [2.579, 6.465, 10.006], [6.755, 8.136, 2.413], [1.073, 0.253, 4.308], [8.169, 2.881, 9.839], [6.239, 1.267, 8.163], [0.986, 2.131, 2.129], [0.585, 1.626, 9.699]], "Ta": [[4.914, 9.004, 9.697], [1.425, 6.691, 2.22], [0.493, 8.708, 9.2], [1.55, 4.212, 4.632], [8.054, 2.288, 3.003], [0.36, 4.252, 8.102], [4.437, 4.746, 1.828], [7.211, 4.222, 6.987], [8.101, 8.809, 7.787], [3.709, 8.784, 4.317], [8.96, 5.486, 3.319], [2.151, 9.599, 1.317]], "Y": [[3.162, 1.058, 6.362], [5.462, 1.325, 1.081], [5.169, 7.101, 7.244], [6.726, 10.298, 4.829], [9.495, 1.568, 6.667], [7.625, 6.256, 10.288], [1.239, 7.361, 5.905]]}}, "run_times": ["a learned potential's quench at 7 K/ps in LAMMPS, 4 melts to a run, 4 runs (402 atoms): 5,306 to 5,420 s each on 4 vCPUs (AMD EPYC).", "a learned potential's quench of 6 small cells in LAMMPS (82 atoms): 229 s on 4 vCPUs (AMD EPYC).", "r²SCAN relaxation, 6 runs (81 to 82 atoms): 53 to 113 s each on 16 vCPUs (AMD EPYC, Intel Xeon).", "r²SCAN single point, 6 runs (81 to 82 atoms): 9 to 17 s each on 16 vCPUs (AMD EPYC, Intel Xeon).", "HSE06 single point, 6 runs (81 to 82 atoms): 26 to 46 s each on 16 vCPUs (Intel Xeon)."]}